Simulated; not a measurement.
{"formula": "Ce4NiOS6", "space_group": "P6_3mc", "property": "band gap", "method": {"name": "HSE06, without phonons or spin–orbit coupling", "program": "dft", "known_error": "In our tests on 44 magnetic insulators of 3d metals, HSE06 missed the measured gap, mostly an edge of absorption, by 0.7 eV on average, and was usually too wide."}, "notes": ["The least direct gap is taken within one spin.", "HSE06 can hold up moments and open a false gap in a compound that is really a metal, as many with one d electron or a mixed valence are.", "The remaining notes are on the crystal's structure and ground state.", "r²SCAN leaves the 4f electron of trivalent Ce at the Fermi level, which can make an insulator a metal. A partly filled 4f shell has several states in r²SCAN, and a calculation can end in one that is up to 0.1 eV per atom above the lowest.", "Without a U, r²SCAN can turn an insulating sulfide or selenide with moments into a metal, as r²SCAN did GaV₄S₈ in our tests, though most such metals had no gap in HSE06 either.", "r²SCAN can give a metal moments that are too large, or that the real one lacks, and can choose the wrong order."], "caution": "Some of these results are doubtful; see the notes after them.", "structure": {"cell": {"a": 9.133, "c": 6.926}, "sites": [["Ce", "2b", "1/3", "2/3", 0], ["Ce", "6c", 0.1928, 0.8072, 0.4588], ["Ni", "2a", 0, 0, 0.1319], ["O", "2b", "1/3", "2/3", 0.3477], ["S", "6c", 0.1339, 0.8661, 0.0689], ["S", "6c", 0.4684, 0.5316, 0.7363]], "relaxed_in": "r²SCAN", "starting_structure": "a guess, made by putting other elements into another crystal's structure, and relaxing or resizing it with learned potentials"}, "values": {"band_gap_eV": 1.22, "gap_type": "indirect, but nearly direct", "valence_top_at": "M", "conduction_bottom_at": "Γ", "least_direct_gap_eV": 1.24, "least_direct_gap_at": "M"}, "ground_state": {"method": "r²SCAN", "program": "dft", "energy_above_hull_meV_per_atom": 30, "band_gap_eV": 0.0, "magnetic_order": "ferrimagnetic"}, "notes_on_the_results": {"notes": ["Both edges belong to the majority spin.", "HSE06's state is the lower of two that were found with the d or f orbitals filled differently, by 88 meV per atom.", "The structure was relaxed as a metal's, since r²SCAN leaves it no gap."]}, "run_times": {"this_property": ["HSE06 single point with band energies, 2 runs (24 atoms, 36 k-points, bands at 4 k-points, spin-polarised): 34 to 43 min each on 32 vCPUs (AMD EPYC).", "PBEsol+U single point, 6 runs (24 atoms, 12 k-points, spin-polarised): 67 s to 2.4 min each on 4 vCPUs (AMD EPYC), summing to 12 min.", "PBEsol+U search for the lowest filling of the orbitals (24 atoms, 12 k-points, spin-polarised, light settings): 7.1 min on 4 vCPUs (AMD EPYC).", "Together these used 42 vCPU-hours."]}}